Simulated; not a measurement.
{"formula": "Mg8Ni4B", "space_group": "Fd-3m", "property": "orbital make-up of the electronic states", "method": {"name": "r²SCAN, with Löwdin's projections of the states", "program": "our DFT code", "known_error": "In our tests on 61 crystals, our DFT code and VASP agreed within 0.05 eV on a centre and 1 point on a share nine times in ten, but another choice of orbitals often changes a share by 10 to 60% of itself, and typically moves a centre by 0.1 eV, or by 0.3 for an early metal's d and 0.7 for a metal's p."}, "notes": ["Our DFT code projects the states on free atoms' orbitals, made orthogonal by Löwdin's method, and our own script averages over energy, so counts and shares are approximate.", "A shell's centre is the mean energy of the middle 80% of its filled states, over all its element's atoms, and its marks are the means around their 10% and 90% points. Its count includes its share of the bonds, so a formally empty shell has one too.", "Energies are from the Fermi level, and states are counted down to −12 eV, or −17 for B 2p. A shell may have gaps between its marks, so its centre is a mean and needn't be a level. Weight in a distant band can pull a mark far out, and the centre too.", "Densities of states are of both spins, and are converged to about 5%, except beside narrow peaks and in dips. Those at the Fermi level are averaged over about 0.1 eV, so beside a steep edge they take in its tail."], "caution": "Some of these results are doubtful; see the notes after them.", "structure": {"origin_choice": 2, "cell": {"a": 11.863}, "sites": [["Mg", "16c", 0, 0, 0], ["Mg", "48f", 0.4303, 0.125, 0.125], ["Ni", "32e", 0.218, 0.218, 0.218], ["B", "8a", 0.125, 0.125, 0.125]], "relaxed_in": "r²SCAN", "starting_structure": "a guess, made by putting other elements into another crystal's structure, and relaxing or resizing it with learned potentials"}, "values": {"filled_shells": {"Ni 3d": {"electrons_per_atom": 9.1, "centre_eV": -1.84, "lower_mark_eV": -3.1, "upper_mark_eV": -1.1}, "B 2p": {"electrons_per_atom": 3.1, "centre_eV": -4.05, "lower_mark_eV": -5.9, "upper_mark_eV": -0.7}}, "states_at_the_fermi_level_per_eV_per_atom": 0.29, "mean_states_per_eV_per_atom_in_ranges_from_the_fermi_level": {"−1.5 to 0 eV": 0.78, "−0.3 to 0 eV": 0.31, "0 to 0.3 eV": 0.32, "0 to 1.5 eV": 0.29}, "shares_at_the_fermi_level_percent": {"Ni 3d": 31, "B 2p": 8, "the rest": 61}, "states_at_the_fermi_level_per_eV_per_atom_of_its_element": {"Ni 3d": 0.3, "B 2p": 0.29}}, "ground_state": {"method": "r²SCAN", "program": "our DFT code", "energy_above_hull_meV_per_atom": 0, "magnetic_order": "none"}, "notes_on_the_results": {"notes": ["Within 1.5 eV of the Fermi level the density of states, per eV and atom and averaged over about 0.1 eV, is highest (2.64) at −1.45 eV. It stays above half of that from −2.12 to −1.27 eV, which reaches beyond those 1.5 eV. Within 1.5 eV of the Fermi level it is lowest (0.17) at +0.70 eV.", "The rest of the states lies in shells that aren't named, such as most elements' outer s, or in no orbital, as between the atoms. At the Fermi level it is so large that the named shells are a poor description. Most metals' empty p shells aren't projected on, so their neighbours' counts and shares take in part of that weight."]}, "run_times": {"this_property": ["Our DFT code, r²SCAN single point with density of states (26 atoms, 5×5×5 k-mesh, 10×10×10 k-mesh for the density of states): 16 s on 16 vCPUs (AMD EPYC)."]}}